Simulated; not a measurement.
{"formula": "NaLa(SeO4)2", "space_group": "P-1", "property": "Bader charges", "method": {"name": "r²SCAN, with Bader's analysis of the density", "program": "our DFT code", "known_error": "In our tests on over 100 crystals, our DFT code's and VASP's mean charges of an element differed by 0.01 e in the median, and by about 0.3 e at most, in perchlorates, where our DFT code's match a calculation with all the electrons."}, "notes": ["Sites are numbered by element in the order of the structure's list, and are given only where an element's atoms differ by 0.05 e or more.", "A Bader charge is not an oxidation state: in a salt it's usually smaller, and in an alloy it also counts how the atoms share the space.", "Our own script averages the atoms' charges, and gives any maximum of the density on a bond between two like atoms of a non-metal or metalloid to those atoms.", "The remaining notes are on the crystal's structure and ground state.", "The gap in r²SCAN is typically 20 to 30% too narrow, by our tests."], "caution": "The crystal's structure or ground state is in some doubt; see the notes after the results.", "structure": {"cell": {"a": 6.675, "b": 7.19, "c": 7.44, "alpha": 81.03, "beta": 82.52, "gamma": 89.58}, "sites": [["Na", "2i", 0.0709, 0.1912, 0.2159], ["La", "2i", 0.3562, 0.6945, 0.3012], ["Se", "2i", 0.1331, 0.3146, 0.7176], ["Se", "2i", 0.4275, 0.7858, 0.7886], ["O", "2i", 0.0042, 0.8536, 0.3362], ["O", "2i", 0.0308, 0.5154, 0.2617], ["O", "2i", 0.2518, 0.2457, 0.8949], ["O", "2i", 0.2735, 0.7977, 0.9777], ["O", "2i", 0.2882, 0.7882, 0.6216], ["O", "2i", 0.3198, 0.3847, 0.5501], ["O", "2i", 0.4093, 0.0373, 0.2576], ["O", "2i", 0.4387, 0.4054, 0.1827]], "relaxed_in": "r²SCAN", "starting_structure": "a guess, made by putting other elements into another crystal's structure, and relaxing or resizing it with learned potentials"}, "values": {"mean_charges_e": {"Na": 0.92, "La": 2.33, "Se": 2.98, "O": -1.15}, "charges_of_unlike_sites_e": {"Se1": 2.95, "Se2": 3.01, "O1": -1.14, "O2": -1.14, "O3": -1.12, "O4": -1.15, "O5": -1.15, "O6": -1.18, "O7": -1.17, "O8": -1.15}, "mean_basin_volumes_Å3": {"Na": 9.6, "La": 17.8, "Se": 8.2, "O": 16.4}}, "ground_state": {"method": "r²SCAN", "program": "our DFT code", "energy_above_hull_meV_per_atom": 6, "magnetic_order": "none"}, "notes_on_the_results": {"notes": ["The remaining notes are on the crystal's structure and ground state.", "The crystal lies 6 meV per atom above another structure of this formula, one built by analogy with a form of NaLaS₂O₈, in space group P-1 too but with its atoms arranged differently."]}, "run_times": {"this_property": ["Our DFT code, r²SCAN single point with Bader charges (24 atoms, 120 k-points): 20 s on 16 vCPUs (Intel Xeon)."]}}